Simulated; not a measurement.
{"formula": "Ti2Pd3Cu", "space_group": "P4mm", "property": "orbital make-up of the electronic states", "method": {"name": "r²SCAN, with Löwdin's projections of the states", "program": "our DFT code", "known_error": "In our tests on 61 crystals, our DFT code and VASP agreed within 0.05 eV on a centre and 1 point on a share nine times in ten, but another choice of orbitals often changes a share by 10 to 60% of itself, and typically moves a centre by 0.1 eV, or by 0.3 for an early metal's d and 0.7 for a metal's p."}, "notes": ["Our DFT code projects the states on free atoms' orbitals, made orthogonal by Löwdin's method, and our own script averages over energy, so counts and shares are approximate.", "A shell's centre is the mean energy of the middle 80% of its filled states, over all its element's atoms, and its marks are the means around their 10% and 90% points. Its count includes its share of the bonds, so a formally empty shell has one too.", "Energies are from the Fermi level, and states are counted down to −12 eV, or −17 for Ti 3d. A shell may have gaps between its marks, so its centre is a mean and needn't be a level. Weight in a distant band can pull a mark far out, and the centre too.", "Densities of states are of both spins, and are converged to about 5%, except beside narrow peaks and in dips. Those at the Fermi level are averaged over about 0.1 eV, so beside a steep edge they take in its tail.", "The rest of the states lies in shells that aren't named, such as most elements' outer s, or in no orbital, as between the atoms. Most metals' empty p shells aren't projected on, so their neighbours' counts and shares take in part of that weight."], "values": {"filled_shells": {"Ti 3d": {"electrons_per_atom": 2.8, "centre_eV": -2.23, "lower_mark_eV": -4.8, "upper_mark_eV": -0.3}, "Pd 4d": {"electrons_per_atom": 9.2, "centre_eV": -3.49, "lower_mark_eV": -5.0, "upper_mark_eV": -1.8}, "Cu 3d": {"electrons_per_atom": 9.7, "centre_eV": -3.1, "lower_mark_eV": -4.4, "upper_mark_eV": -2.0}}, "states_at_the_fermi_level_per_eV_per_atom": 0.36, "mean_states_per_eV_per_atom_in_ranges_from_the_fermi_level": {"−1.5 to 0 eV": 0.63, "−0.3 to 0 eV": 0.47, "0 to 0.3 eV": 0.43, "0 to 1.5 eV": 0.86}, "shares_at_the_fermi_level_percent": {"Ti 3d": 53, "Pd 4d": 14, "Cu 3d": 2, "the rest": 31}, "states_at_the_fermi_level_per_eV_per_atom_of_its_element": {"Ti 3d": 0.58, "Pd 4d": 0.1, "Cu 3d": 0.035}}, "structure": {"cell": {"a": 3.254, "c": 8.343}, "sites": [["Ti", "1a", 0, 0, 0], ["Ti", "1b", 0.5, 0.5, 0.4967], ["Pd", "1a", 0, 0, 0.3223], ["Pd", "1a", 0, 0, 0.6547], ["Pd", "1b", 0.5, 0.5, 0.8513], ["Cu", "1b", 0.5, 0.5, 0.1655]], "relaxed_in": "r²SCAN", "starting_structure": "a guess, made by putting other elements into another crystal's structure, and relaxing or resizing it with learned potentials"}, "ground_state": {"method": "r²SCAN", "program": "our DFT code", "energy_above_hull_meV_per_atom": 0, "magnetic_order": "none"}, "notes_on_the_results": {"notes": ["Within 1.5 eV of the Fermi level the density of states, per eV and atom and averaged over about 0.1 eV, is highest (2.11) at the upper end of that range. Within 1.5 eV of the Fermi level it is lowest (0.36) at the Fermi level."]}, "run_times": {"this_property": ["Our DFT code, r²SCAN single point with density of states (6 atoms, 605 k-points, 3,200-point k-mesh for the density of states): 53 s on 4 vCPUs (AMD EPYC)."]}}